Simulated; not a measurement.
{"formula": "RaBiPtO6", "space_group": "P312", "property": "magnetic ground state among collinear orders", "method": {"name": "r²SCAN", "program": "dft", "known_error": "On insulators without a U in our tests, it told rightly whether a magnet has a net moment or is an antiferromagnet in 124 of 135, missed measured ordered moments by 0.4 μB on average, and gave an order to 9 of 22 that really have none."}, "notes": ["The moments are spins alone, and a site's is that within a sphere whose radius is about 0.4 of its atom's shortest bond.", "The values with spin–orbit coupling rest on a further run, with no atom moved and the spins started along c. All the others leave it out.", "Nearly all the compounds of Ra from which the hull is built are copies of like elements' compounds, so a missing competing phase is likelier than usual.", "The magnetic orders were compared without spin–orbit coupling, which is strong on Pt, and can change which is lowest."], "caution": "Some of these results are doubtful; see the notes after them.", "structure": {"cell": {"a": 5.461, "c": 5.955}, "sites": [["Ra", "1a", 0, 0, 0], ["Bi", "1d", "1/3", "2/3", 0.5], ["Pt", "1f", "2/3", "1/3", 0.5], ["O", "6l", 0.3887, 0.022, 0.6905]], "relaxed_in": "r²SCAN", "starting_structure": "a guess, made by putting other elements into another crystal's structure, with its cell estimated from like compounds, by learned potentials and a fit to DFT's volumes"}, "values": {"magnetic_order": "antiferromagnetic", "kind_of_order_is_decided_in_this_method": false, "net_moment_μB_per_formula_unit": 0.0, "site_moments_μB": {"Pt": [0.31, -0.31], "O": [0.2, -0.2, 0.04, -0.04, 0.0]}, "with_spin_orbit": {"sizes_of_spin_moments_μB": {"Pt": 0.28, "O": {"from": 0.01, "to": 0.17}}}, "without_it_on_the_same_k_points": {"sizes_of_spin_moments_μB": {"Pt": 0.31, "O": {"from": 0.0, "to": 0.2}}}, "list_of_orders": [{"order": "the ground state's order (spins opposed in none of the Pt–Pt pairs at 5.43 Å and all at 5.96 Å)", "energy_meV_per_magnetic_atom": -0.8}, {"order": "parallel spins", "energy_meV_per_magnetic_atom": 0}, {"order": "spins opposed in half of the Pt–Pt pairs at 5.43 Å and none at 5.96 Å", "energy_meV_per_magnetic_atom": 2.0}, {"order": "spins opposed in all of the Pt–Pt pairs at 5.43 Å and all at 5.96 Å", "energy_meV_per_magnetic_atom": 6.8}]}, "ground_state": {"method": "r²SCAN", "program": "dft", "energy_above_hull_meV_per_atom": 33}, "notes_on_the_results": {"notes": ["By their coarse meshes of k-points, the list's energies can be several meV off.", "The magnetic order is undecided, since the lowest states are too close to rank with confidence. One of them has a net moment of 1.0 μB per formula unit, and the values are for another. Spins are parallel out to 5.46 Å, and opposed in all of the Pt–Pt pairs at 5.96 Å and in all at 8.08 Å. The spins form alternating (001) layers, 6.0 Å apart.", "This is the lowest state found from 13 collinear starts. The list's distances and energies, per Pt, are from rougher runs with fewer k-points, on one structure close to the final one. With the two compared states relaxed and with the full k-points, this state lies 1.0 meV per Pt below parallel spins. The list leaves out further states, from +8.7 up.", "The starting structure's symmetry leaves electrons in a partly filled degenerate level, so strains that split it were tried too, and led to this state. Parallel spins weren't found with the same distortion, so the small difference between the two may hold more than a coupling of the spins.", "A distortion to a lower symmetry strains the crystal by up to 1.7% and shifts atoms by up to 0.04 Å, which is averaged out in the structure that is given. Before that averaging, Pt has 6 O (2 at 1.94, 2 at 1.99 and 2 at 2.00 Å).", "Without a U, the gap in r²SCAN of a compound with moments on an open d shell can be several times too narrow."]}}